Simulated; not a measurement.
{"series": "Covers on the 0.68 nm (110) film of Ir (fcc)", "what_changes": "the element on its upper face, at 9.5 atoms per nm²", "about": "These values are gathered from the members' own records, and the series may have further members that aren't given here. A pair of members is compared in the methods that have both. The methods disagree on it if two put it in opposite orders, each by more than any stated margin, and it's otherwise too close to tell if one is within that margin. Signs are counted likewise. A percentage is null where the mean size is within the margin. Agreement between methods doesn't show that they're right.", "quantities": [{"quantity": "the change in the ballistic conductance along [1-10], in % of the bare film's", "methods_and_checks": ["Plane-wave DFT in VASP, for perfect, free-standing cuts through the crystal, relaxed in r²SCAN, and scaled to each other method's lattice. The cover has one atom in each repeat of the bare film, or 9.5 per nm². It's perfectly ordered, so it changes the bands but scatters nothing. Its atoms lie 2.7 Å apart, in rows that are 3.9 Å apart and run at 0° to [1-10] and 90° to [001]. PBEsol+SOC has spin–orbit coupling. Sizes are nominal. The ballistic conductance counts the open channels at 300 K, and isn't a resistivity. It hasn't been checked against measurements."], "members": [{"member": "Cl", "note": "It has moments in r²SCAN, unlike the bulk in these runs. r²SCAN tends to overestimate a metal's moments, so they may be too large or spurious. The methods differ by over half on the largest moment, which is part of their spread. Cl atoms this close in their rows probably repel one another, so they bind more weakly than in a sparser cover, and their overlap may be much of the change in conductance.", "r²SCAN": -9.0, "PBEsol": -4.0, "RPBE": -1.0, "PBEsol+SOC": 5.0}, {"member": "F", "note": "It has moments in r²SCAN, unlike the bulk in these runs. r²SCAN tends to overestimate a metal's moments, so they may be too large or spurious. The methods differ by over half on the largest moment, which is part of their spread.", "r²SCAN": -17.0, "PBEsol": -9.0, "RPBE": -7.0, "PBEsol+SOC": 4.0}, {"member": "H", "note": "It has moments in r²SCAN, unlike the bulk in these runs. r²SCAN tends to overestimate a metal's moments, so they may be too large or spurious. The methods differ by over half on the largest moment, which is part of their spread.", "r²SCAN": 9.0, "PBEsol": -3.0, "RPBE": 0.0, "PBEsol+SOC": 15.0}, {"member": "N", "note": "In r²SCAN the cover is unstable to its molecules at this coverage. Of the bare film. It has moments in r²SCAN, unlike the bulk in these runs. r²SCAN tends to overestimate a metal's moments, so they may be too large or spurious. Of the bare film. The methods differ by over half on the largest moment, which is part of their spread.", "r²SCAN": -14.0, "PBEsol": -24.0, "RPBE": -22.0, "PBEsol+SOC": -7.0}, {"member": "O", "note": "Of the bare film. It has moments in r²SCAN, unlike the bulk in these runs. r²SCAN tends to overestimate a metal's moments, so they may be too large or spurious. Of the bare film. The methods differ by over half on the largest moment, which is part of their spread.", "r²SCAN": -20.0, "PBEsol": -30.0, "RPBE": -28.0, "PBEsol+SOC": -14.0}], "agreement": {"margin": 3.0, "all methods": {"on_each_member's_sign": {"agree": 2, "disagree": 2, "too_close_to_tell": 1}, "on_each_pair's_order": {"agree": 6, "disagree": 0, "too_close_to_tell": 4}}, "PBEsol against r²SCAN": {"on_each_member's_sign": {"agree": 4, "disagree": 0, "too_close_to_tell": 1}, "on_each_pair's_order": {"agree": 7, "disagree": 0, "too_close_to_tell": 3}, "mean_difference": -3.8, "mean_absolute_difference_as_percent_of_the_mean_size": 65.2, "mean_absolute_difference_in_changes_between_members_as_percent_of_their_mean_size": 83.3}, "RPBE against r²SCAN": {"on_each_member's_sign": {"agree": 3, "disagree": 0, "too_close_to_tell": 2}, "on_each_pair's_order": {"agree": 7, "disagree": 0, "too_close_to_tell": 3}, "mean_difference": -1.4, "mean_absolute_difference_as_percent_of_the_mean_size": 62.3, "mean_absolute_difference_in_changes_between_members_as_percent_of_their_mean_size": 81.8}, "PBEsol+SOC against r²SCAN": {"on_each_member's_sign": {"agree": 3, "disagree": 2}, "on_each_pair's_order": {"agree": 7, "disagree": 0, "too_close_to_tell": 3}, "mean_difference": 10.8, "mean_absolute_difference_as_percent_of_the_mean_size": 78.3, "mean_absolute_difference_in_changes_between_members_as_percent_of_their_mean_size": 57.6}}}, {"quantity": "the change in the ballistic conductance along [001], in % of the bare film's", "methods_and_checks": ["Plane-wave DFT in VASP, for perfect, free-standing cuts through the crystal, relaxed in r²SCAN, and scaled to each other method's lattice. The cover has one atom in each repeat of the bare film, or 9.5 per nm². It's perfectly ordered, so it changes the bands but scatters nothing. Its atoms lie 2.7 Å apart, in rows that are 3.9 Å apart and run at 0° to [1-10] and 90° to [001]. PBEsol+SOC has spin–orbit coupling. Sizes are nominal. The ballistic conductance counts the open channels at 300 K, and isn't a resistivity. It hasn't been checked against measurements."], "members": [{"member": "Cl", "note": "It has moments in r²SCAN, unlike the bulk in these runs. r²SCAN tends to overestimate a metal's moments, so they may be too large or spurious. The methods differ by over half on the largest moment, which is part of their spread. Cl atoms this close in their rows probably repel one another, so they bind more weakly than in a sparser cover, and their overlap may be much of the change in conductance.", "r²SCAN": -27.0, "PBEsol": -20.0, "RPBE": -17.0, "PBEsol+SOC": -2.0}, {"member": "F", "note": "It has moments in r²SCAN, unlike the bulk in these runs. r²SCAN tends to overestimate a metal's moments, so they may be too large or spurious. The methods differ by over half on the largest moment, which is part of their spread.", "r²SCAN": -35.0, "PBEsol": -31.0, "RPBE": -29.0, "PBEsol+SOC": -12.0}, {"member": "H", "note": "It has moments in r²SCAN, unlike the bulk in these runs. r²SCAN tends to overestimate a metal's moments, so they may be too large or spurious. The methods differ by over half on the largest moment, which is part of their spread.", "r²SCAN": -15.0, "PBEsol": -29.0, "RPBE": -28.0, "PBEsol+SOC": -10.0}, {"member": "N", "note": "In r²SCAN the cover is unstable to its molecules at this coverage. Of the bare film. It has moments in r²SCAN, unlike the bulk in these runs. r²SCAN tends to overestimate a metal's moments, so they may be too large or spurious. Of the bare film. The methods differ by over half on the largest moment, which is part of their spread.", "r²SCAN": -31.0, "PBEsol": -29.0, "RPBE": -31.0, "PBEsol+SOC": -27.0}, {"member": "O", "note": "Of the bare film. It has moments in r²SCAN, unlike the bulk in these runs. r²SCAN tends to overestimate a metal's moments, so they may be too large or spurious. Of the bare film. The methods differ by over half on the largest moment, which is part of their spread.", "r²SCAN": -48.0, "PBEsol": -50.0, "RPBE": -50.0, "PBEsol+SOC": -28.0}], "agreement": {"margin": 3.0, "all methods": {"on_each_member's_sign": {"agree": 4, "disagree": 0, "too_close_to_tell": 1}, "on_each_pair's_order": {"agree": 5, "disagree": 2, "too_close_to_tell": 3}}, "PBEsol against r²SCAN": {"on_each_member's_sign": {"agree": 5, "disagree": 0}, "on_each_pair's_order": {"agree": 6, "disagree": 1, "too_close_to_tell": 3}, "mean_difference": -0.6, "mean_absolute_difference_as_percent_of_the_mean_size": 18.6, "mean_absolute_difference_in_changes_between_members_as_percent_of_their_mean_size": 64.9}, "RPBE against r²SCAN": {"on_each_member's_sign": {"agree": 5, "disagree": 0}, "on_each_pair's_order": {"agree": 6, "disagree": 1, "too_close_to_tell": 3}, "mean_difference": 0.2, "mean_absolute_difference_as_percent_of_the_mean_size": 19.9, "mean_absolute_difference_in_changes_between_members_as_percent_of_their_mean_size": 73.0}, "PBEsol+SOC against r²SCAN": {"on_each_member's_sign": {"agree": 4, "disagree": 0, "too_close_to_tell": 1}, "on_each_pair's_order": {"agree": 6, "disagree": 2, "too_close_to_tell": 2}, "mean_difference": 15.4, "mean_absolute_difference_as_percent_of_the_mean_size": 49.4, "mean_absolute_difference_in_changes_between_members_as_percent_of_their_mean_size": 81.1}}}]}